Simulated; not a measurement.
{"series": "Adsorption of Ru(EtCp)2 on metals with adsorbed O", "what_changes": "the metal, with its usual cover of O", "about": "These values are gathered from the members' own records, and the series may have further members that aren't given here. A pair of members is compared in the methods that have both. The methods disagree on it if two put it in opposite orders, each by more than any stated margin, and it's otherwise too close to tell if one is within that margin. Signs are counted likewise. A percentage is null where the mean size is within the margin. Agreement between methods doesn't show that they're right.", "quantities": [{"quantity": "adsorption energy, in eV", "methods_and_checks": ["Plane-wave PAW DFT, with one adsorbate in a periodic slab's cell. A learned potential proposed the poses, r²SCAN+rVV10 relaxed the best, and the other functionals took its lowest structure, which they relaxed again on metals and left as it was elsewhere, so another form may be lower in them. Each value is for the lowest structure found in which the adsorbate stays whole, counted from the clean slab and the free adsorbate, and is negative for binding. A member that reacted in every start, or in effect in its lowest structure, is missing. Reactions weren't searched for and no barrier was calculated, so a member with no remark on a lower product may be only metastable too. Members can also differ in their cell, as each one's coverage shows, and unlike surfaces in their slab's thickness and in how fully they're ended."], "members": [{"member": "Mo(110), with half a layer of O in threefold hollows (2×1)", "note": "0.9 per nm²; C partly bonded to the surface's Mo at 2.99 Å; its class is unchecked against measurements", "r²SCAN+rVV10": -1.11, "rev-vdW-DF2": -0.9, "vdW-DF2": -0.8}, {"member": "Ru(0001), with a quarter layer of O in hcp hollows (2×2)", "note": "1.0 per nm²; C bonded to the surface's Ru at 2.34 Å; its class is unchecked against measurements", "r²SCAN+rVV10": -1.5, "rev-vdW-DF2": -1.27, "vdW-DF2": -0.95}, {"member": "W(110), with half a layer of O in threefold hollows (2×1)", "note": "0.9 per nm²; no bond to the surface; its class is unchecked against measurements", "r²SCAN+rVV10": -1.05, "rev-vdW-DF2": -0.84, "vdW-DF2": -0.77}, {"member": "Ir(111), with a quarter layer of O in fcc hollows (2×2)", "note": "1.0 per nm²; C bonded to the surface's Ir at 2.10 Å, with 1 C–H bond much stretched; its class is unchecked against measurements; its own record has a doubt", "r²SCAN+rVV10": -1.71, "rev-vdW-DF2": -1.37, "vdW-DF2": -1.09}], "agreement": {"margin": 0.05, "all methods": {"on_each_member's_sign": {"agree": 4, "disagree": 0}, "on_each_pair's_order": {"agree": 5, "disagree": 0, "too_close_to_tell": 1}}, "rev-vdW-DF2 against r²SCAN+rVV10": {"on_each_member's_sign": {"agree": 4, "disagree": 0}, "on_each_pair's_order": {"agree": 6, "disagree": 0}, "mean_difference": 0.247, "mean_absolute_difference_as_percent_of_the_mean_size": 18.4, "mean_absolute_difference_in_changes_between_members_as_percent_of_their_mean_size": 17.3}, "vdW-DF2 against r²SCAN+rVV10": {"on_each_member's_sign": {"agree": 4, "disagree": 0}, "on_each_pair's_order": {"agree": 5, "disagree": 0, "too_close_to_tell": 1}, "mean_difference": 0.44, "mean_absolute_difference_as_percent_of_the_mean_size": 32.8, "mean_absolute_difference_in_changes_between_members_as_percent_of_their_mean_size": 53.2}}}]}